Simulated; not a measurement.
{"formula": "Li5Rh3O8", "space_group": "P-1", "property": "a calculation that gave no result", "of": {"calculation": "a fit to the energies of spin orders", "settings": {"transition": "Curie"}}, "method": {"name": "a fit to the energies of spin orders, for the crystal as relaxed in r²SCAN", "program": "The DFT code for the ground state"}, "notes": ["The remaining notes are on the crystal's structure and ground state.", "r²SCAN can choose the wrong magnetic order, or give one to a crystal that really has none."], "caution": "The crystal's structure or ground state is in some doubt; see the notes after the results.", "structure": {"cell": {"a": 5.047, "b": 5.116, "c": 5.984, "alpha": 89.84, "beta": 72.53, "gamma": 80.18}, "sites": [["Li", "1a", 0, 0, 0], ["Li", "2i", 0.4957, 0.2388, 0.8826], ["Li", "2i", 0.4962, 0.76, 0.6326], ["Rh", "1b", 0, 0, 0.5], ["Rh", "2i", 0.0003, 0.5002, 0.2452], ["O", "2i", 0.2307, 0.1342, 0.6802], ["O", "2i", 0.2354, 0.607, 0.9399], ["O", "2i", 0.2341, 0.1325, 0.2016], ["O", "2i", 0.2324, 0.6248, 0.4415]], "relaxed_in": "r²SCAN", "starting_structure": "a guess, made by putting other elements into another crystal's structure, and relaxing or resizing it with learned potentials"}, "ground_state": {"method": "r²SCAN", "program": "dft", "energy_above_hull_meV_per_atom": 0, "magnetic_order": "ferromagnetic"}, "notes_on_the_results": {"notes": ["The calculation in r²SCAN gave no ordering temperature. The couplings were to be fitted to the energies of collinear orders. 16 runs were made, in cells of up to 32 atoms, of which 6 are left out, for moments that changed their sizes or directions. The k-meshes have 72 to 140 points. That leaves too few to fix the couplings, so there are no values. Spins that turn over or change size with their order don't follow a Heisenberg model.", "The remaining notes are on the crystal's structure and ground state.", "Without a U, the gap in r²SCAN of a compound with moments on an open d shell can be several times too narrow.", "The ground state leaves out spin–orbit coupling, which is strong on Rh, and can change or remove the moments, and with them the order and any gap."]}, "run_times": {"this_calculation": ["r²SCAN single point, 16 runs (spin-polarised): from 9 s (16 atoms, 140 k-points) to 44 s (32 atoms, 72 k-points) on 16 vCPUs, summing to 5.2 min."]}}